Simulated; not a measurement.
{"what": "One C atom of 25 eV hits bare monoclinic HfO₂(-111), along the normal, as an ion from a plasma would", "aimed_at": "point 1 of an evenly scattered sequence", "series": "Other records change one of the energy, the projectile, the angle, the aim and the surface.", "method": "Born–Oppenheimer dynamics on r²SCAN forces from plane-wave PAW DFT in VASP, at a cutoff of 400 eV, with the PAW files O_GW_new, Hf_sv_GW and C_GW_new, the Γ point, Gaussian smearing of 0.08 eV and no dipole correction. Our script moved the atoms by velocity Verlet, with a varying time step. The slab was relaxed in r²SCAN, to forces of 0.03 eV/Å, and starts at rest, with no thermal or zero-point motion. The C arrives as a neutral atom with 25 eV far from the surface, and stands for an ion that has been neutralised on its way in. It starts spin-polarised, and the total spin is free to change. A lower spin is tried as it nears an atom, and is taken once it's the lower state, with the difference going into the projectile's motion. The atoms at the slab's back are on weak springs, with friction and a mass of at least 16 daltons, so that they take up the shock as a deep solid would. Atoms over 4.6 Å to the side of the first contact have a weaker friction, which takes up what would have spread sideways, unless the projectile has touched them or they're off their sites. Spin-polarised states are tried as atoms come loose. They're also tried every 70 steps while a bond is broken. From 77 fs on, up to 32 more trials come every four steps while a recoil of B, C, N, O, S, Se, Mo or W that has been torn from its bonds has no moment, or has come back with a high spin (when a lower one is tried), and up to 20 of them every ten steps while a bond is broken and there's no spin. A torn recoil counts as loose. If a trial's state is lower, and the atom or group that gains the moment is loose, that gets the difference back as motion, having been pulled back by too high a state. Otherwise the difference is lost. Whatever comes clear of the slab is taken out of the cell, and its energy is corrected for the rest of its way by calculating it and the slab apart. The run ends 60 fs after the last atom had 1 eV or was on its way out, or at a limit of time or steps. It goes on for up to 510 fs after the hardest collision while a halogen, or a projectile heavier than He, is driven in and most of the energy is potential, since it may then rebound. If a bond has changed, an atom other than H is over 2 Å from its place, or the slab has gained or lost an atom, it's then relaxed with its back held, which is a sudden quench.", "surface": "The slab was cut from the bulk crystal, with 3 trilayers, of which the lowest is held. Its back is bare and relaxed. For this impact it was thickened by 3.2 Å of its crystal. The cell is Hf₄₈O₉₆, over 131 Å², and 12.0 Å thick. Here only 27 atoms count as its back, and the rest are free.", "known_errors": "This is one trajectory, and no yield or mean. The first collision changes smoothly with the aim and the energy, but what leaves and what damage stays can change wholly with a shift of a few tenths of an Å, as a real surface's vibrations would bring. The surface is undamaged, where one under a plasma is soon disordered. The electrons stay in their ground state, so an ion's neutralisation energy and any heating of the electrons are left out. Along the part of its path that lies no more than 1 Å outside the slab, Lindhard and Scharff's formula puts the projectile's loss to them at 3.3 eV (13% of its energy), which is only a rough guide for so slow an atom, and ignores the slab's gap, which should lessen it. A real atom needs spin–orbit coupling to change its total spin, and so may well keep it through a collision in which this one loses it. The usual cells' sizes and frictions were tested with the learned potential NEP89 and a ZBL repulsion, on 780 impacts of Ar at 25 to 75 eV on 13 surfaces, against cells of about 800 to 1,500 atoms, which for the amorphous ones were wider but no deeper. The projectile's fate was the same in 97%, and the energy that it kept differed by a mean 0.4% of the impact's. Where either cell lost an atom off its top, both lost as many in about 70%. The counts of broken bonds differed by 28% of their mean. This sort of impact hasn't been checked against measurements.", "doubts": ["Some of these results are doubtful; see the notes after them."], "depths": "Depths count down from the host's top, which is the highest atom of its own elements in the slab at rest, outside any loose molecule, and are negative above that. Bonds are judged by distance.", "first_atoms_near_the_line_of_flight_in_r²SCAN": [{"atom": "O", "depth_Å": 1.17, "off_the_line_by_Å": 0.8, "bonded_to": "3 Hf", "its_shortest_bond_Å": 2.07, "Bader_charge_e": -1.32}, {"atom": "Hf", "depth_Å": 1.18, "off_the_line_by_Å": 1.59, "bonded_to": "6 O", "its_shortest_bond_Å": 2.0, "Bader_charge_e": 2.62}, {"atom": "O", "depth_Å": 3.14, "off_the_line_by_Å": 1.78, "bonded_to": "3 Hf", "its_shortest_bond_Å": 2.0, "Bader_charge_e": -1.28}, {"atom": "O", "depth_Å": 5.07, "off_the_line_by_Å": 0.73, "bonded_to": "4 Hf", "its_shortest_bond_Å": 2.14, "Bader_charge_e": -1.36}], "outcome_in_r²SCAN": "The C stays, and once relaxed lies 0.3 Å beneath the host's top, bonded to 3 Hf and 1 O (1.30 to 2.67 Å). Nothing leaves within 232 fs. Once relaxed, atoms of the slab that have moved by over 1 Å: 1 O (it began 0.6 Å beneath the host's top). The furthest move is 1.16 Å. Bonds between its remaining atoms that are broken: 1 Hf–O. New ones: none.", "the_trajectory_in_r²SCAN": {"fs": 232, "steps": 183, "the_projectile's_greatest_depth_Å": 3.22, "its_closest_approaches_Å": {"Hf": 1.63, "O": 0.99}, "falls_to_a_lower_electronic_state": ["0.03 eV at 18 fs, to a lower spin, of which 0.03 went back into motion", "0.05 eV at 86 fs"], "greatest_kinetic_energy_of_one_of_the_slab's_atoms_eV": {"O": {"in_the_trajectory": 7.51, "from_a_head-on_collision_of_two_free_atoms": 24.49}, "Hf": {"in_the_trajectory": 1.03, "from_a_head-on_collision_of_two_free_atoms": 5.91}}, "where_the_energy_is_at_the_end_eV": {"the_motion_of_all_that_left": 0.0, "the_motion_of_all_that_stayed": 10.47, "potential_energy": 10.43, "taken_up_by_friction": 4.63, "lost_in_changes_of_electronic_state": 0.05, "lost_by_the_total's_error": -0.56}, "some_steps": {"columns": ["fs", "the projectile's depth, Å", "its kinetic energy, eV", "its nearest atom, Å", "the slab's kinetic energy, eV", "the potential energy, eV"], "rows": [[0.4, -2.66, 25.13, "O 3.52", 0.0, -0.13], [3.6, -2.03, 25.31, "O 3.07", 0.0, -0.31], [6.7, -1.4, 25.54, "O 2.69", 0.0, -0.55], [9.8, -0.77, 25.68, "O 2.10", 0.01, -0.69], [12.9, -0.14, 25.48, "O 1.53", 0.05, -0.53], [16.0, 0.47, 19.28, "O 1.06", 0.43, 5.27], [17.5, 0.69, 13.36, "O 0.99", 2.53, 9.16], [20.3, 1.04, 11.47, "O 1.24", 8.2, 5.29], [38.9, 3.05, 5.5, "O 1.45", 10.85, 8.65], [73.0, 2.36, 2.19, "O 1.83", 7.24, 15.32], [109.0, 2.46, 1.92, "O 1.75", 9.8, 12.53], [203.5, 1.79, 0.34, "O 1.39", 11.28, 10.04]]}}, "the_hardest_collision": {"about": "The step with the greatest force on the projectile, before anything had left. Its potential energy counts from the slab at rest and the projectile far away, and is a single point in each method on r²SCAN's structures.", "fs": 17.5, "depth_Å": 0.69, "nearest_atom": "O", "distance_Å": 0.99, "r²SCAN_force_eV_per_Å": 44.1, "the_projectile's_kinetic_energy_eV": 13.36, "potential_energy_eV": {"r²SCAN": 9.16, "r²SCAN+rVV10": 9.03, "PBEsol": 8.12, "RPBE": 9.8}, "the_methods'_spread": "1.68 eV, which is 7% of the impact's energy"}, "afterwards": {"about": "The slab was relaxed in r²SCAN to forces of 0.06 eV/Å, which can leave a few tenths of an eV of strain. The lasting energy is that of this slab over the untouched slab's and the free projectile's. The other methods' are single points on r²SCAN's structures.", "lasting_energy_eV (negative is downhill)": {"r²SCAN": -3.23, "r²SCAN+rVV10": -3.33, "PBEsol": -4.06, "RPBE": -3.13}, "methods_on_its_sign": "they agree", "starting_places_with_no_like_atom_within_1_Å": "1 O", "the_projectile's_place": "-1.63 0.90 -0.30", "the_furthest_moves_of_over_1_Å": ["O from -1.90 1.15 -0.56 to -2.42 1.76 0.27"]}, "starting_structure": {"about": "36 atoms at and beneath the first contact, relaxed in r²SCAN. All places are in Cartesian Å, with x and y from the aim, and z from the host's top. The line of flight crosses x = y = 0 at z = 2.00.", "cell": [[11.87, 0.0, 0.0], [-4.945, 11.033, 0.0], [0.0, 0.0, 26.0]], "r²SCAN_gap_on_these_k-points_eV": 4.42, "atoms": ["O 0.83 2.14 0.00", "O -2.49 -2.45 -0.44", "O 3.78 1.22 -0.44", "O -1.83 4.90 -0.44", "O -1.90 1.15 -0.56", "O 3.71 -2.53 -0.56", "Hf -0.69 3.01 -0.90", "Hf -1.35 -4.34 -0.90", "Hf 4.92 -0.66 -0.90", "O -0.06 -2.66 -0.96", "O 0.60 4.69 -0.96", "O 0.72 -0.34 -1.17", "Hf -1.30 -0.92 -1.18", "Hf 1.92 1.33 -1.43", "Hf -4.34 -2.35 -1.43", "Hf 1.85 -2.13 -1.48", "Hf -3.76 1.55 -1.48", "O -3.33 -0.46 -1.97", "O 2.93 3.22 -1.97", "O 2.27 -4.14 -1.97", "O 3.08 -0.56 -2.18", "O -2.53 3.12 -2.18", "O 0.24 2.26 -2.50", "O -1.24 -1.28 -3.14", "O 1.46 -2.20 -3.54", "O -4.14 1.48 -3.54", "O 2.26 1.37 -3.76", "Hf -2.99 -0.39 -4.08", "O -1.72 1.22 -4.22", "Hf 2.77 -0.61 -4.30", "Hf -2.83 3.07 -4.30", "Hf 0.22 1.81 -4.49", "O -0.90 3.64 -4.62", "Hf -0.30 -2.14 -4.77", "O 0.70 -0.19 -5.07", "O -1.97 -1.20 -5.65"]}, "notes_on_the_results": {"doubts": ["The total energy rose by up to 0.57 eV (2% of the impact's energy)."]}, "run_times": ["r²SCAN relaxation in VASP (144 atoms): 2,528 s on 32 vCPUs (Intel Xeon).", "single points of a free atom or molecule in VASP, in several spin states (r²SCAN) (1 atoms): 41 s on 16 vCPUs (Intel Xeon).", "a leg of a r²SCAN trajectory in VASP, 7 runs (145 atoms): 2,141 to 7,813 s each on 32 vCPUs (AMD EPYC, Intel Xeon).", "r²SCAN relaxation in VASP, after an impact (145 atoms): 4,480 s on 32 vCPUs (AMD EPYC).", "single points in VASP (r²SCAN, r²SCAN+rVV10, PBEsol, RPBE), 3 runs (144 to 145 atoms): 523 to 2,572 s each on 32 vCPUs (AMD EPYC, Intel Xeon).", "single points of a free atom or molecule in VASP, in several spin states (r²SCAN, r²SCAN+rVV10, PBEsol, RPBE) (1 atoms): 68 s on 16 vCPUs (Intel Xeon).", "r²SCAN single point in VASP, with Bader's charges by critic2 (144 atoms): 340 s on 32 vCPUs (Intel Xeon)."]}